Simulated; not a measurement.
{"material": "P-4m2 InGaP₂(001) [zincblende (100)] on P2₁/m HfSe₃(001)", "family": "junctions of semiconductors and insulators", "design": {"substrate": "HfSe3", "film": "InGaP2", "fit": 1}, "method": "One abrupt interface between two stoichiometric slabs in vacuum, at 0 K, with the film strained to the substrate. Indices are on the axes of each space group's standard setting. Each crystal was relaxed beforehand in r²SCAN+rVV10 in VASP. The learned potential PET-MAD ranked its faces and endings, and with D3 chose the arrangement, and but for magnetic metals and some other magnets set the film's thinning and inner displacements and each slab's far face, which DFT holds as they are. r²SCAN+rVV10 in our DFT code (PAW, 480 eV, dipole correction) relaxed up to 6 Å on each side of the interface, and the same atoms of each slab alone, for up to three pairs of endings. The values are those of the pair with the highest work of separation less the cost of its two cuts, which is the potential's less what the bare slabs gain in DFT. Band edges are those of the unstrained bulk crystals in HSE06, plus any spin–orbit shift from r²SCAN in VASP, lined up by the atoms' potentials in each slab's middle, and followed to the interface along any field there.", "check_against_measurements": {"summary": "The valence offsets were compared with published measurements on 103 pairs, whatever face was measured, and the conduction offsets on 40, many of them derived from measured gaps. They were 0.91 and 0.93 eV off (root mean square). Half of the valence offsets were within 0.38 eV, but 19 missed by over 1 eV, and the worst by 3.9 eV. Sorted afterwards, those with a face that is said to be made neutral by a partly filled plane, or with a warning of a field, did no better than predicting no change, and those with a gap of over 6 eV were about 1.2 eV off. The work and the dipole are unchecked. About a fifth of the library was added after this comparison: most of its magnets, ordered alloys and semimetals, every crystal of over 24 atoms, and those with Pr, Nd or a noble gas.", "properties": {"valence offset": {"bar": "missed, with a mean error in a change of 0.92 eV, against a bar of 0.35 and 1.76 for predicting no change", "least_change_taken_as_resolved": "0.95 eV"}, "conduction offset": {"bar": "missed, with a mean error in a change of 0.70 eV, against a bar of 0.35 and 1.42 for predicting no change", "least_change_taken_as_resolved": "0.95 eV"}}}, "warnings": ["InGaP₂'s bare levels, and so the dipole, are those of its partly filled plane, and may be far from a real surface's.", "InGaP₂ is a small ordered cell, which stands for a crystal whose mixed atoms are usually disordered. Its gap and band edges may differ from a random one's by a few tenths of an eV.", "Nothing tests whether the two crystals would react, or whether this interface could be grown. Other faces, endings or oxygen contents can give very different values."], "caution": "Some of these results are doubtful; see the notes after them.", "substrate": {"formula": "HfSe3", "space_group": "P2_1/m", "lattice_lengths_A": [5.377, 3.723, 9.495], "face": "(001)", "cells_in_the_ending": 1, "outer_planes_before_relaxing": "Se₂, Hf at 1.6 Å, Se at 2.6 Å", "hse06_gap_eV": 0.83, "r2scan_rvv10_gap_without_spin_orbit_coupling_eV": 0.45, "spin_orbit_coupling_included": true, "bare_ionisation_energy_eV": 5.65, "bare_electron_affinity_eV": 4.82}, "film": {"formula": "InGaP2", "space_group": "P-4m2", "lattice_lengths_A": [3.985, 3.985, 5.709], "face": "(001)", "cells_in_the_ending": 2, "outer_planes_before_relaxing": "Ga, P₂ at 1.3 Å, In₂ at 2.9 Å", "note": "The lattice lengths are the unstrained crystal's, and the bare levels the strained film's.", "hse06_gap_eV": 1.78, "r2scan_rvv10_gap_without_spin_orbit_coupling_eV": 1.39, "spin_orbit_coupling_included": true, "bare_ionisation_energy_eV": 5.19, "bare_electron_affinity_eV": 3.41}, "fit": "4 cells of InGaP₂(001) on 3 of HfSe₃(001), with [1-10] along [100], in 60.1 Å² and 136 atoms; the film is strained by −0.9% and −4.6% in the plane and +2.8% along its normal", "values": {"valence_offset_eV": 0.64, "conduction_offset_eV": 1.59, "work_of_separation_J_per_m2": 0.3, "shortest_distance_across_A": 3.21, "interface_dipole_eV": 0.18, "alignment": "staggered (type II), with the lower conduction edge in HfSe₃ and the higher valence edge in InGaP₂"}, "standard_errors": {"work_of_separation_J_per_m2": 0.06, "valence_offset_eV": 0.3, "conduction_offset_eV": 0.3, "interface_dipole_eV": 0.5, "shortest_distance_across_A": 0.24}, "definitions": {"valence_offset_eV": "The film's valence edge less the substrate's.", "conduction_offset_eV": "The film's conduction edge less the substrate's.", "work_of_separation_J_per_m2": "The energy to part the interface into two relaxed slabs, with the film still strained.", "shortest_distance_across_A": "The shortest distance between an atom of the substrate and one of the film.", "interface_dipole_eV": "How far joining raises the film's levels against the substrate's, from where a common vacuum level puts them.", "standard_errors": "Rough allowances for tied endings, a field in a slab, charge in r²SCAN's bands or a semimetal's gap on the k-mesh. They aren't statistical, and leave out the method's own error."}, "search": ["the learned potential PET-MAD, with D3's dispersion, relaxed 32 placings of 2 pairs of endings, and has a work of separation of 0.41 J/m² for this one", "HfSe₃ ends, before relaxing and in one cell of its face, in Se₂, Hf at 1.6 Å, Se at 2.6 Å", "InGaP₂(001) is made neutral by a partly filled outer plane, and ends, before relaxing and in 2 cells of its face, in Ga, P₂ at 1.3 Å, In₂ at 2.9 Å", "InGaP₂'s indices are on its ordered cell's axes, and its (001) is the (100) face of its parent zincblende"], "other_endings": ["in the same DFT with InGaP₂ ending in In, P₂ at 1.5 Å, Ga₂ at 2.9 Å, which ranks 0.02 J/m² behind: valence offset +0.19 eV, conduction offset +1.15 eV, dipole −0.73 eV and work of separation 0.42 J/m² (its joined cell's furthest atom, of In, moved 0.65 Å; less sure, for next to no gap in the joined cell)", "another pair of endings ties with the first, in this ranking or in the potential's alone, so its values could have come first"], "bonding": "shortest distance across 3.21 Å (Ga–Se, the film's atom first); contacts within 1.17 times their covalent radii and 0.7 Å of both atoms' shortest: none", "structure": {"cell_A": [[0.0, 5.377, 0.0], [-11.169, 0.0, 0.0], [0.0, 0.0, 64.0]], "symbols": "Se Se Hf Se Se Hf Se Se Se Se Hf Se Se Hf Se Se Se Se Hf Se Se Hf Se Se Se Se Hf Se Se Hf Se Se Se Se Hf Se Se Hf Se Se Se Se Hf Se Se Hf Se Se Se Se Hf Se Se Hf Se Se Se Se Hf Se Se Hf Se Se Se Se Hf Se Se Hf Se Se Ga P P In In P P Ga Ga P P In In P P Ga Ga P P In In P P Ga Ga P P In In P P Ga Ga P P In In P P Ga Ga P P In In P P Ga Ga P P In In P P Ga Ga P P In In P P Ga", "substrate_atoms": 72, "positions_from_the_learned_potential_A": [[-6.51, 5.16, 7.4], [-6.52, 2.14, 7.42], [-4.66, 0.96, 9.02], [-4.65, 3.65, 10.01], [-6.52, 0.96, 10.99], [-6.52, 3.65, 11.98], [-4.65, 2.45, 13.57], [-4.65, 4.82, 13.6], [-6.52, 1.01, 16.82], [-6.52, 3.38, 16.85], [-4.65, 2.18, 18.45], [-4.65, 4.88, 19.42], [-6.52, 2.18, 20.41], [-6.52, 4.88, 21.39], [-4.65, 3.68, 22.99], [-4.65, 0.67, 23.02], [-6.52, 2.24, 26.23], [-6.52, 4.61, 26.26], [-4.65, 3.42, 27.86], [-4.65, 0.72, 28.83], [-6.5, 3.4, 29.81], [-6.52, 0.7, 30.82], [-4.65, 4.86, 32.33], [-4.64, 1.83, 32.47], [-2.79, 5.16, 7.4], [-2.8, 2.14, 7.42], [-0.93, 0.96, 9.02], [-0.93, 3.65, 10.01], [-2.79, 0.96, 10.99], [-2.79, 3.65, 11.98], [-0.93, 2.45, 13.57], [-0.93, 4.82, 13.6], [-2.79, 1.01, 16.82], [-2.79, 3.38, 16.85], [-0.93, 2.18, 18.45], [-0.93, 4.88, 19.42], [-2.79, 2.18, 20.41], [-2.79, 4.88, 21.39], [-0.93, 3.68, 22.99], [-0.93, 0.67, 23.02], [-2.79, 2.24, 26.23], [-2.79, 4.61, 26.26], [-0.93, 3.42, 27.86], [-0.9, 0.74, 28.87], [-2.81, 3.42, 29.8], [-2.79, 0.73, 30.81], [-0.96, 4.87, 32.37], [-0.99, 2.17, 32.41], [-10.24, 5.16, 7.4], [-10.24, 2.14, 7.42], [-8.38, 0.96, 9.02], [-8.38, 3.65, 10.01], [-10.24, 0.96, 10.99], [-10.24, 3.65, 11.98], [-8.38, 2.45, 13.57], [-8.38, 4.82, 13.6], [-10.24, 1.01, 16.82], [-10.24, 3.38, 16.85], [-8.38, 2.18, 18.45], [-8.38, 4.88, 19.42], [-10.24, 2.18, 20.41], [-10.24, 4.88, 21.39], [-8.38, 3.68, 22.99], [-8.38, 0.67, 23.02], [-10.24, 2.24, 26.23], [-10.24, 4.61, 26.26], [-8.38, 3.42, 27.86], [-8.4, 0.73, 28.87], [-10.24, 3.42, 29.84], [-10.23, 0.73, 30.91], [-8.36, 4.82, 32.38], [-8.3, 2.1, 32.42], [-10.27, 4.71, 56.6], [-3.13, 0.86, 56.49], [-0.67, 3.19, 56.49], [-4.7, 2.02, 54.79], [-1.9, 4.71, 54.82], [-0.51, 0.67, 53.21], [-3.29, 3.37, 53.21], [-10.28, 4.71, 51.88], [-1.9, 2.02, 51.88], [-3.3, 0.68, 50.53], [-0.51, 3.36, 50.53], [-4.7, 2.02, 48.94], [-1.9, 4.71, 48.94], [-0.51, 0.68, 47.35], [-3.3, 3.36, 47.35], [-10.28, 4.71, 46.01], [-1.9, 2.02, 46.01], [-3.3, 0.68, 44.66], [-0.51, 3.36, 44.66], [-4.7, 2.02, 43.07], [-1.9, 4.71, 43.07], [-0.51, 0.68, 41.48], [-3.3, 3.36, 41.48], [-10.28, 4.71, 40.13], [-1.9, 2.02, 40.13], [-3.33, 0.7, 38.79], [-0.53, 3.38, 38.85], [-4.68, 2.03, 37.08], [-1.9, 4.72, 37.2], [-0.26, 0.47, 35.66], [-3.34, 3.5, 35.48], [-1.68, 2.06, 34.93], [-4.69, 4.71, 56.6], [-8.72, 0.86, 56.49], [-6.25, 3.19, 56.49], [-10.28, 2.02, 54.79], [-7.49, 4.71, 54.82], [-6.1, 0.67, 53.21], [-8.88, 3.37, 53.21], [-4.7, 4.71, 51.88], [-7.49, 2.02, 51.88], [-8.88, 0.68, 50.53], [-6.09, 3.36, 50.53], [-10.28, 2.02, 48.94], [-7.49, 4.71, 48.94], [-6.09, 0.68, 47.35], [-8.88, 3.36, 47.35], [-4.7, 4.71, 46.01], [-7.49, 2.02, 46.01], [-8.88, 0.68, 44.66], [-6.09, 3.36, 44.66], [-10.28, 2.02, 43.07], [-7.49, 4.71, 43.07], [-6.09, 0.68, 41.48], [-8.88, 3.36, 41.48], [-4.7, 4.71, 40.13], [-7.49, 2.02, 40.13], [-8.88, 0.67, 38.85], [-6.06, 3.35, 38.79], [-10.28, 2.03, 37.26], [-7.49, 4.71, 37.21], [-6.04, 0.54, 35.51], [-9.12, 3.58, 35.64], [-7.68, 1.99, 34.95]], "relaxed_positions_A": [[-6.51, 5.16, 7.4], [-6.52, 2.14, 7.42], [-4.66, 0.96, 9.02], [-4.65, 3.65, 10.01], [-6.52, 0.96, 10.99], [-6.52, 3.65, 11.98], [-4.65, 2.45, 13.57], [-4.65, 4.82, 13.6], [-6.52, 1.01, 16.82], [-6.52, 3.38, 16.85], [-4.65, 2.18, 18.45], [-4.65, 4.88, 19.42], [-6.52, 2.18, 20.41], [-6.52, 4.88, 21.39], [-4.65, 3.68, 22.99], [-4.65, 0.67, 23.02], [-6.52, 2.24, 26.23], [-6.52, 4.61, 26.26], [-4.65, 3.42, 27.86], [-4.65, 0.73, 28.83], [-6.51, 3.41, 29.83], [-6.5, 0.72, 30.81], [-4.66, 4.9, 32.4], [-4.66, 1.89, 32.45], [-2.79, 5.16, 7.4], [-2.8, 2.14, 7.42], [-0.93, 0.96, 9.02], [-0.93, 3.65, 10.01], [-2.79, 0.96, 10.99], [-2.79, 3.65, 11.98], [-0.93, 2.45, 13.57], [-0.93, 4.82, 13.6], [-2.79, 1.01, 16.82], [-2.79, 3.38, 16.85], [-0.93, 2.18, 18.45], [-0.93, 4.88, 19.42], [-2.79, 2.18, 20.41], [-2.79, 4.88, 21.39], [-0.93, 3.68, 22.99], [-0.93, 0.67, 23.02], [-2.79, 2.24, 26.23], [-2.79, 4.61, 26.26], [-0.93, 3.42, 27.86], [-0.93, 0.73, 28.85], [-2.79, 3.41, 29.83], [-2.8, 0.73, 30.81], [-0.93, 4.92, 32.39], [-0.96, 1.91, 32.45], [-10.24, 5.16, 7.4], [-10.24, 2.14, 7.42], [-8.38, 0.96, 9.02], [-8.38, 3.65, 10.01], [-10.24, 0.96, 10.99], [-10.24, 3.65, 11.98], [-8.38, 2.45, 13.57], [-8.38, 4.82, 13.6], [-10.24, 1.01, 16.82], [-10.24, 3.38, 16.85], [-8.38, 2.18, 18.45], [-8.38, 4.88, 19.42], [-10.24, 2.18, 20.41], [-10.24, 4.88, 21.39], [-8.38, 3.68, 22.99], [-8.38, 0.67, 23.02], [-10.24, 2.24, 26.23], [-10.24, 4.61, 26.26], [-8.38, 3.42, 27.86], [-8.38, 0.73, 28.85], [-10.24, 3.41, 29.84], [-10.24, 0.73, 30.81], [-8.37, 4.86, 32.35], [-8.35, 1.85, 32.52], [-10.15, 4.74, 56.89], [-3.01, 0.89, 56.77], [-0.54, 3.22, 56.78], [-4.57, 2.05, 55.08], [-1.78, 4.74, 55.11], [-0.38, 0.7, 53.49], [-3.17, 3.4, 53.5], [-10.15, 4.74, 52.16], [-1.78, 2.05, 52.16], [-3.17, 0.71, 50.82], [-0.38, 3.39, 50.82], [-4.57, 2.05, 49.23], [-1.78, 4.74, 49.23], [-0.38, 0.71, 47.64], [-3.17, 3.39, 47.64], [-10.15, 4.74, 46.29], [-1.78, 2.05, 46.29], [-3.17, 0.71, 44.95], [-0.38, 3.39, 44.95], [-4.57, 2.05, 43.36], [-1.78, 4.74, 43.36], [-0.38, 0.71, 41.77], [-3.17, 3.39, 41.77], [-10.15, 4.74, 40.42], [-1.78, 2.05, 40.42], [-3.19, 0.72, 39.07], [-0.38, 3.39, 39.1], [-4.56, 2.06, 37.43], [-1.78, 4.74, 37.5], [-0.18, 0.51, 35.86], [-3.3, 3.57, 35.77], [-1.72, 2.06, 35.58], [-4.56, 4.74, 56.89], [-8.59, 0.89, 56.77], [-6.12, 3.22, 56.78], [-10.15, 2.05, 55.08], [-7.36, 4.74, 55.11], [-5.97, 0.7, 53.49], [-8.75, 3.4, 53.5], [-4.57, 4.74, 52.16], [-7.36, 2.05, 52.16], [-8.76, 0.71, 50.82], [-5.96, 3.39, 50.82], [-10.15, 2.05, 49.23], [-7.36, 4.74, 49.23], [-5.96, 0.71, 47.64], [-8.76, 3.39, 47.64], [-4.57, 4.74, 46.29], [-7.36, 2.05, 46.29], [-8.76, 0.71, 44.95], [-5.96, 3.39, 44.95], [-10.15, 2.05, 43.36], [-7.36, 4.74, 43.36], [-5.96, 0.71, 41.77], [-8.76, 3.39, 41.77], [-4.57, 4.74, 40.42], [-7.36, 2.05, 40.42], [-8.76, 0.71, 39.1], [-5.95, 3.38, 39.08], [-10.15, 2.06, 37.5], [-7.36, 4.74, 37.51], [-5.84, 0.53, 35.79], [-8.95, 3.6, 35.85], [-7.41, 2.05, 35.58]], "largest_force_eV_per_A": 0.025}, "notes_on_the_results": {"known_limit": "Under InGaP₂(001), the ordered cell's planes have unlike shares of its two mixed elements, where a random alloy's are alike. So the bare levels and the values there belong to that ordering and ending, and needn't be the alloy's. ", "warnings": ["In r²SCAN's narrower gaps the two crystals' bands overlap, so charge that passes between them may make the offsets too small."]}, "run_times": ["structure search with the learned potential PET-MAD and D3 (136 atoms): 242 s on 16 vCPUs (AMD EPYC).", "r²SCAN+rVV10 potentials and edges of a bulk crystal in our DFT code, 2 runs (4 to 8 atoms): 5 to 6 s each on 16 vCPUs (AMD EPYC).", "HSE06 band edges of a bulk crystal in our DFT code, 2 runs (4 to 8 atoms): 8 to 15 s each on 16 vCPUs (AMD EPYC).", "r²SCAN+rVV10 relaxation of a slab in our DFT code, 5 runs (64 to 136 atoms): 55 to 2,211 s each on 16 vCPUs (AMD EPYC, Intel Xeon).", "r²SCAN+rVV10 single point of a slab in our DFT code, 5 runs (64 to 136 atoms): 29 to 280 s each on 16 vCPUs (AMD EPYC, Intel Xeon)."]}